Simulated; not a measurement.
{"series": "Wet etching by OH⁻, with 1 further water molecule: Si(SiH₃)–SiH₃, with H or OH on the centre", "what_changes": "the number of OH groups on the centre", "about": "These values are gathered from the members' own records, and the series may have further members that aren't given here. A pair of members is compared in the methods that have both. The methods disagree on it if two put it in opposite orders, each by more than any stated margin, and it's otherwise too close to tell if one is within that margin. Signs are counted likewise. A percentage is null where the mean size is within the margin. Agreement between methods doesn't show that they're right.", "quantities": [{"quantity": "the free-energy barrier at 25 °C, in kJ/mol, as the largest rise from the separate reactants, their complex or an intermediate", "methods_and_checks": ["Each cluster is a free molecule, whose name gives the bond that breaks after a dash, or as atoms 1 and 2 of its SMILES, and one step's rate isn't a film's etch rate. The functionals' values are def2-TZVPD single points by PySCF 2.15.1, in SMD water unless another continuum is named, on B3LYP-D4's structures, which a learned potential proposed, and with B3LYP-D4's vibrations. Any CCSD(T) is Psi4 1.11's DLPNO, with MP2's correction to the basis limit and ωB97M-V's solvation. The separate reactants are the cluster alone, and the etchant with its waters, each at 1 mol/L but for water, which is pure. Every method's barrier is along the path whose top is the lowest found by ωB97M-V, though it may start from a minimum beside that path, and every method's highest free energy is on that same path, which needn't be the lowest by the other methods. These calculations missed their check against measurements. ωB97M-V's barriers are 13 kJ/mol (17%) off on average for molecules in water, and order 49 of 53 clearly different pairs rightly, but its differences are about as far off as the measured ones are large. Against films' etch rates it's 27 kJ/mol (30%) off for Si, Ge and their compounds, and 44 (54%) too low for metals' oxides. It orders only 24 of 35 clear pairs of films rightly, and wrongly makes nitride faster than silica in dilute HF, and Ge slower than Si in H₂O₂.", "The continuum alone hydrates a small ion too weakly, so with few waters the separate reactants lie too high, by tens of kJ/mol where there are none, and the levels above them are too low. The barrier can still be much higher, with so little water to carry a proton or hydrate the group that leaves.", "Water's own path also runs in such a bath, so a barrier above water's doesn't mean that this etchant slows the step."], "members": [{"member": "SiH₂(SiH₃)–SiH₃", "note": "Associative. Its record lists a doubt.", "ωB97M-V": 32.7, "PBE0-D3(BJ)": 37.2, "r²SCAN-D4": 32.4, "LC-ωPBE-D3(BJ)": 38.7, "CCSD(T)": 38.5, "ωB97M-V in C-PCM": 31.0}, {"member": "Si(SiH₃)(OH)₂–SiH₃", "note": "Associative.", "ωB97M-V": 42.4, "PBE0-D3(BJ)": 46.9, "r²SCAN-D4": 43.6, "LC-ωPBE-D3(BJ)": 41.9, "CCSD(T)": 50.1, "ωB97M-V in C-PCM": 39.5}], "agreement": {"margin": 4.0, "all methods": {"on_each_member's_sign": {"agree": 2, "disagree": 0}, "on_each_pair's_order": {"agree": 0, "disagree": 0, "too_close_to_tell": 1}}, "PBE0-D3(BJ) against ωB97M-V": {"on_each_member's_sign": {"agree": 2, "disagree": 0}, "on_each_pair's_order": {"agree": 1, "disagree": 0}, "mean_difference": 4.5, "mean_absolute_difference_as_percent_of_the_mean_size": 12.0, "mean_absolute_difference_in_changes_between_members_as_percent_of_their_mean_size": 0.0}, "r²SCAN-D4 against ωB97M-V": {"on_each_member's_sign": {"agree": 2, "disagree": 0}, "on_each_pair's_order": {"agree": 1, "disagree": 0}, "mean_difference": 0.45, "mean_absolute_difference_as_percent_of_the_mean_size": 2.0, "mean_absolute_difference_in_changes_between_members_as_percent_of_their_mean_size": 15.5}, "LC-ωPBE-D3(BJ) against ωB97M-V": {"on_each_member's_sign": {"agree": 2, "disagree": 0}, "on_each_pair's_order": {"agree": 0, "disagree": 0, "too_close_to_tell": 1}, "mean_difference": 2.75, "mean_absolute_difference_as_percent_of_the_mean_size": 8.7, "mean_absolute_difference_in_changes_between_members_as_percent_of_their_mean_size": 67.0}, "CCSD(T) against ωB97M-V": {"on_each_member's_sign": {"agree": 2, "disagree": 0}, "on_each_pair's_order": {"agree": 1, "disagree": 0}, "mean_difference": 6.75, "mean_absolute_difference_as_percent_of_the_mean_size": 18.0, "mean_absolute_difference_in_changes_between_members_as_percent_of_their_mean_size": 19.6}, "ωB97M-V in C-PCM against ωB97M-V": {"on_each_member's_sign": {"agree": 2, "disagree": 0}, "on_each_pair's_order": {"agree": 1, "disagree": 0}, "mean_difference": -2.3, "mean_absolute_difference_as_percent_of_the_mean_size": 6.1, "mean_absolute_difference_in_changes_between_members_as_percent_of_their_mean_size": 12.4}}}, {"quantity": "the path's highest free energy above the separate reactants at 25 °C, in kJ/mol", "methods_and_checks": ["Each cluster is a free molecule, whose name gives the bond that breaks after a dash, or as atoms 1 and 2 of its SMILES, and one step's rate isn't a film's etch rate. The functionals' values are def2-TZVPD single points by PySCF 2.15.1, in SMD water unless another continuum is named, on B3LYP-D4's structures, which a learned potential proposed, and with B3LYP-D4's vibrations. Any CCSD(T) is Psi4 1.11's DLPNO, with MP2's correction to the basis limit and ωB97M-V's solvation. The separate reactants are the cluster alone, and the etchant with its waters, each at 1 mol/L but for water, which is pure. Every method's barrier is along the path whose top is the lowest found by ωB97M-V, though it may start from a minimum beside that path, and every method's highest free energy is on that same path, which needn't be the lowest by the other methods. These calculations missed their check against measurements. ωB97M-V's barriers are 13 kJ/mol (17%) off on average for molecules in water, and order 49 of 53 clearly different pairs rightly, but its differences are about as far off as the measured ones are large. Against films' etch rates it's 27 kJ/mol (30%) off for Si, Ge and their compounds, and 44 (54%) too low for metals' oxides. It orders only 24 of 35 clear pairs of films rightly, and wrongly makes nitride faster than silica in dilute HF, and Ge slower than Si in H₂O₂.", "The continuum alone hydrates a small ion too weakly, so with few waters the separate reactants lie too high, by tens of kJ/mol where there are none, and the levels above them are too low. The barrier can still be much higher, with so little water to carry a proton or hydrate the group that leaves.", "Water's own path also runs in such a bath, so a barrier above water's doesn't mean that this etchant slows the step."], "members": [{"member": "SiH₂(SiH₃)–SiH₃", "ωB97M-V": 32.7, "PBE0-D3(BJ)": 37.2, "r²SCAN-D4": 32.4, "LC-ωPBE-D3(BJ)": 38.7, "CCSD(T)": 38.5, "ωB97M-V in C-PCM": 31.0}, {"member": "Si(SiH₃)(OH)₂–SiH₃", "ωB97M-V": 13.7, "PBE0-D3(BJ)": 14.6, "r²SCAN-D4": 6.2, "LC-ωPBE-D3(BJ)": 18.7, "CCSD(T)": 20.2, "ωB97M-V in C-PCM": -2.9}], "agreement": {"margin": 4.0, "all methods": {"on_each_member's_sign": {"agree": 1, "disagree": 0, "too_close_to_tell": 1}, "on_each_pair's_order": {"agree": 1, "disagree": 0}}, "PBE0-D3(BJ) against ωB97M-V": {"on_each_member's_sign": {"agree": 2, "disagree": 0}, "on_each_pair's_order": {"agree": 1, "disagree": 0}, "mean_difference": 2.7, "mean_absolute_difference_as_percent_of_the_mean_size": 11.6, "mean_absolute_difference_in_changes_between_members_as_percent_of_their_mean_size": 18.9}, "r²SCAN-D4 against ωB97M-V": {"on_each_member's_sign": {"agree": 2, "disagree": 0}, "on_each_pair's_order": {"agree": 1, "disagree": 0}, "mean_difference": -3.9, "mean_absolute_difference_as_percent_of_the_mean_size": 16.8, "mean_absolute_difference_in_changes_between_members_as_percent_of_their_mean_size": 37.9}, "LC-ωPBE-D3(BJ) against ωB97M-V": {"on_each_member's_sign": {"agree": 2, "disagree": 0}, "on_each_pair's_order": {"agree": 1, "disagree": 0}, "mean_difference": 5.5, "mean_absolute_difference_as_percent_of_the_mean_size": 23.7, "mean_absolute_difference_in_changes_between_members_as_percent_of_their_mean_size": 5.3}, "CCSD(T) against ωB97M-V": {"on_each_member's_sign": {"agree": 2, "disagree": 0}, "on_each_pair's_order": {"agree": 1, "disagree": 0}, "mean_difference": 6.15, "mean_absolute_difference_as_percent_of_the_mean_size": 26.5, "mean_absolute_difference_in_changes_between_members_as_percent_of_their_mean_size": 3.7}, "ωB97M-V in C-PCM against ωB97M-V": {"on_each_member's_sign": {"agree": 1, "disagree": 0, "too_close_to_tell": 1}, "on_each_pair's_order": {"agree": 1, "disagree": 0}, "mean_difference": -9.15, "mean_absolute_difference_as_percent_of_the_mean_size": 39.4, "mean_absolute_difference_in_changes_between_members_as_percent_of_their_mean_size": 78.4}}}]}